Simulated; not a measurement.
{"formula": "La2TeS2", "space_group": "P-3m1", "property": "phonon spectrum", "method": {"name": "harmonic phonons by finite displacements in r²SCAN+rVV10", "program": "The DFT code for the forces and phonopy 4.13 for the interpolation, with our own scripts for the force constants and sums", "known_error": "In our tests of r²SCAN on insulators without moments, the highest optical frequency at Γ, without any longitudinal shift, was typically 1.3% from the measured one (91 crystals) and the entropy at 298 K 1.2% (62), with nine in ten within about 6 and 4%, but one soft polar mode was 30% too low."}, "notes": ["The force constants are from frozen waves at 8 distinct wavevectors, on a superlattice that is at least 15 Å across.", "The LO–TO splitting is from Born charges and ε∞ found by perturbation theory with r²SCAN.", "The optical frequencies at Γ are without the shift of the longitudinal modes.", "The sums over the modes are given whether or not the crystal survives to each temperature, and leave out anharmonicity and thermal expansion.", "An instability between the calculated wavevectors could be missed, as could a weak one to a uniform strain.", "The Debye temperature is that of a Debye spectrum with the same mean frequency, and can lie far from the usual one, which rests on the sound waves.", "The dispersion's lines are in the reciprocal axes of the conventional cell, and run from Γ up to the wave that doubles the primitive cell. A point with * is interpolated, which is least sure for the lowest branches, and can make a real mode imaginary. At ζ = 0 the longitudinal modes have their shift for that direction.", "The values leave out spin–orbit coupling.", "The remaining notes are on the crystal's structure and ground state.", "The gap in r²SCAN+rVV10 is typically 20 to 30% too narrow, by our tests."], "structure": {"cell": {"a": 4.72, "c": 7.802}, "sites": [["La", "2d", "1/3", "2/3", 0.2658], ["Te", "1a", 0, 0, 0], ["S", "2d", "1/3", "2/3", 0.6365]], "relaxed_in": "r²SCAN+rVV10", "starting_structure": "a guess, made by putting other elements into another crystal's structure, and relaxing or resizing it with learned potentials"}, "values": {"has_imaginary_modes": false, "highest_frequency_cm-1": 300, "optical_frequencies_at_gamma_cm-1": [78, 78, 93, 93, 113, 137, 227, 229, 229, 236, 254, 254], "highest_longitudinal_frequency_at_gamma_cm-1": 300, "frequencies_at_zone_boundary_cm-1": {"A": [51, 51, 52, 52, 76, 83, 97, 97, 153, 232, 232, 235, 252, 252, 284], "L": [55, 60, 84, 85, 85, 93, 102, 133, 162, 200, 205, 217, 256, 274, 280], "M": [60, 73, 76, 86, 93, 94, 97, 139, 148, 202, 202, 217, 257, 270, 286]}, "dispersion_cm-1": {"(ζ, 0, 0)": {"ζ = 0": [0, 0, 0, 78, 78, 93, 105, 113, 137, 227, 229, 236, 254, 254, 300], "ζ = 1/8*": [20, 26, 42, 79, 86, 92, 105, 111, 135, 221, 228, 232, 254, 260, 298], "ζ = 1/4": [37, 50, 76, 79, 92, 95, 104, 112, 133, 211, 223, 223, 255, 268, 292], "ζ = 3/8*": [52, 68, 77, 87, 94, 94, 99, 132, 138, 203, 211, 218, 257, 271, 287], "ζ = 1/2": [60, 73, 76, 86, 93, 94, 97, 139, 148, 202, 202, 217, 257, 270, 286]}, "(ζ, ζ, 0)": {"ζ = 0": [0, 0, 0, 78, 78, 93, 105, 113, 137, 227, 229, 236, 254, 254, 300], "ζ = 1/6*": [44, 56, 80, 85, 89, 101, 102, 113, 134, 208, 219, 223, 255, 271, 288], "ζ = 1/4": [60, 73, 79, 88, 94, 98, 108, 130, 139, 200, 205, 215, 259, 277, 280], "ζ = 1/3*": [67, 77, 77, 91, 91, 96, 116, 138, 138, 199, 199, 210, 260, 278, 278], "ζ = 1/2": [60, 73, 76, 86, 93, 94, 97, 139, 148, 202, 202, 217, 257, 270, 286]}, "(0, 0, ζ)": {"ζ = 0": [0, 0, 0, 78, 78, 93, 93, 133, 137, 229, 229, 236, 254, 254, 283], "ζ = 1/8*": [14, 14, 21, 76, 76, 94, 94, 124, 143, 229, 229, 236, 254, 254, 283], "ζ = 1/4*": [27, 27, 41, 70, 70, 95, 95, 112, 148, 231, 231, 235, 253, 253, 283], "ζ = 3/8*": [40, 40, 61, 61, 61, 96, 96, 97, 152, 232, 232, 235, 252, 252, 284], "ζ = 1/2": [51, 51, 52, 52, 76, 83, 97, 97, 153, 232, 232, 235, 252, 252, 284]}}, "density_of_states": {"bin_width_cm-1": 20, "percent_of_modes": [0, 2, 7, 14, 19, 8, 8, 3, 0, 1, 14, 4, 7, 8, 5]}, "mean_frequency_cm-1": 152, "mean_frequency_by_element_cm-1": {"La": 107, "Te": 89, "S": 227}, "debye_temperature_of_the_mean_frequency_K": 291, "widest_gap_cm-1": 37, "branch_groups": [{"branches": 9, "range_cm-1": [0, 162], "kinetic_energy_percent": {"La": 61, "Te": 33}}, {"branches": 6, "range_cm-1": [199, 300], "kinetic_energy_percent": {"S": 91}}], "zero_point_energy_meV_per_atom": 28.2, "vibrational_free_energy_meV_per_atom": {"50 K": 27, "100 K": 22, "200 K": 0, "298 K": -34, "600 K": -180, "1000 K": -433}, "vibrational_entropy_J_per_K_mol_atoms": {"50 K": 5.2, "100 K": 14.3, "200 K": 28.1, "298 K": 37.3, "600 K": 54.2, "1000 K": 66.8}, "isochoric_heat_capacity_J_per_K_mol_atoms": {"50 K": 9.3, "100 K": 16.9, "200 K": 22.2, "298 K": 23.6, "600 K": 24.6, "1000 K": 24.8}, "isochoric_specific_heat_at_298_K_J_per_g_K": 0.251, "mean_on_site_force_constant_N_per_m": {"La": 116, "Te": 64, "S": 103}, "rms_displacement_along_one_axis_at_298_K_Å": {"La": 0.094, "Te": 0.099, "S": 0.099}, "rms_displacement_along_one_axis_at_0_K_Å": {"La": 0.037, "Te": 0.04, "S": 0.052}, "rms_displacement_by_axis_at_298_K_Å": {"La": {"c": 0.094, "perpendicular to c": 0.094}, "Te": {"c": 0.092, "perpendicular to c": 0.103}, "S": {"c": 0.099, "perpendicular to c": 0.099}}}, "ground_state": {"method": "r²SCAN+rVV10", "program": "dft", "energy_above_hull_meV_per_atom": 0, "magnetic_order": "none"}, "notes_on_the_results": {"notes": ["The zone's boundary is listed only where a wave doubles the cell. The softest mode there has 83% of its kinetic energy on La and 17% on S, and moves the atoms mostly perpendicular to c."]}, "run_times": {"this_property": ["r²SCAN+rVV10 single point, 7 runs (5 atoms, 192 k-points): 10 to 30 s each on 4 vCPUs (AMD EPYC), summing to 2.9 min.", "r²SCAN+rVV10 single point, 33 runs: from 12 s (10 atoms, 96 k-points) to 41 s (20 atoms, 48 k-points) on 16 vCPUs (AMD EPYC), summing to 13 min.", "r²SCAN DFPT permittivity and Born charges with their ground state (5 atoms, 144 k-points, further k-points of its own for the field's response): 34 s on 4 vCPUs (AMD EPYC).", "phonopy, phonon spectrum and thermal properties from given force constants (5 atoms): 3 s on 4 vCPUs (AMD EPYC).", "phonopy, phonon density of states from given force constants (5 atoms): 2 s on 4 vCPUs (AMD EPYC).", "phonopy, phonon dispersion from given force constants (5 atoms): 2 s on 4 vCPUs (AMD EPYC).", "Together these used 3.8 vCPU-hours."]}}